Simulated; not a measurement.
{"formula": "Sr2Ga2SiO7", "space_group": "P2_1", "property": "band gap", "method": {"name": "HSE06, without phonons or spin–orbit coupling, but for the values that name the coupling", "program": "dft"}, "notes": ["Coordinates of k are in the reciprocal axes of the conventional cell."], "structure": {"cell": {"a": 5.315, "b": 7.971, "c": 7.98, "beta": 90.33}, "sites": [["Sr", "2a", -0.0002, 0, 0.4043], ["Sr", "2a", 0.0168, 0.3218, 0.0779], ["Ga", "2a", 0.4714, 0.5239, 0.893], ["Ga", "2a", 0.4982, 0.6654, 0.2556], ["Si", "2a", 0.4515, 0.8078, 0.6088], ["O", "2a", 0.194, 0.0238, 0.1134], ["O", "2a", 0.2477, 0.3069, 0.3954], ["O", "2a", 0.2985, 0.3342, 0.8189], ["O", "2a", 0.3015, 0.5823, 0.087], ["O", "2a", 0.3097, 0.7487, 0.433], ["O", "2a", 0.3195, 0.9904, 0.6499], ["O", "2a", 0.3288, 0.6826, 0.7486]], "relaxed_in": "r²SCAN", "starting_structure": "a guess, made by putting other elements into another crystal's structure, and relaxing or resizing it with learned potentials"}, "values": {"band_gap_eV": 5.28, "gap_type": "indirect", "valence_top_at": "zone-boundary point k = (0.5, 0, 0)", "conduction_bottom_at": "Γ", "least_direct_gap_eV": 5.42, "least_direct_gap_at": "Γ", "band_gap_with_spin_orbit_eV": 5.28}, "ground_state": {"method": "r²SCAN", "program": "dft", "energy_above_hull_meV_per_atom": 0, "band_gap_eV": 4.18, "magnetic_order": "none"}, "notes_on_the_results": {"notes": ["Spin–orbit coupling doesn't change the gap in r²SCAN on this structure, and so is taken not to change HSE06's."], "on_the_method": {"known_error": "In our tests on crystals other than halides to which it gave 4 to 6 eV, HSE06 missed 14 measured band gaps by 0.4 eV on average, nearly always too narrow, and 28 edges of absorption by as much, either way."}}, "run_times": {"this_property": ["HSE06 single point with band energies (24 atoms, 16 k-points, bands at 4 k-points): 51 s on 16 vCPUs (AMD EPYC).", "r²SCAN+SOC single point with band energies (24 atoms, 24 k-points, with a search for the band edges over many further k-points): 2.0 min on 16 vCPUs (AMD EPYC).", "Together these used 45 vCPU-minutes.", "Of these, the runs added for a study of the band edges with spin–orbit coupling (methods run: r²SCAN+SOC) used 31 vCPU-minutes.", "A calculation may also rest on runs that weren't added for it."]}}